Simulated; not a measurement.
{"material": "Fm-3m DyH₂(111) on P6₃mc AlN(10-10)", "family": "metals on semiconductors and insulators", "design": {"substrate": "AlN", "film": "DyH2", "fit": 1}, "method": "One abrupt interface between two stoichiometric slabs in vacuum, at 0 K, with the film strained to the substrate. Indices are on the axes of each space group's standard setting. Each crystal was relaxed beforehand in r²SCAN+rVV10 in VASP. The learned potential PET-MAD ranked its faces and endings, and with D3 chose the arrangement, and but for magnetic metals and some other magnets set the film's thinning and inner displacements and each slab's far face, which DFT holds as they are. r²SCAN+rVV10 in our DFT code (PAW, 480 eV, dipole correction) relaxed up to 6 Å on each side of the interface, and the same atoms of each slab alone, for up to three pairs of endings. The values are those of the pair with the highest work of separation less the cost of its two cuts, which is the potential's less what the bare slabs gain in DFT. Band edges are those of the unstrained bulk crystals in HSE06, plus any spin–orbit shift from r²SCAN in VASP, lined up by the atoms' potentials in each slab's middle, and followed to the interface along any field there.", "check_against_measurements": {"summary": "The barriers were compared with published measurements on 249 pairs, whatever face was measured and with a pair's two barriers related by its measured gap, and were 0.45 eV off for electrons and 0.53 for holes (root mean square), with the largest misses on wide gaps. Their differences between two substrates under one metal beat predicting none, though for electrons only narrowly without the gaps of over 5 eV, but those between two metals on one substrate didn't: they were 0.44 eV off against 0.38, though 70% of those measured at 0.2 eV or more had the right sign. The works were compared with those of 62 pairs, mostly from liquid drops on ceramics or glass and then raised by 28% (the median by which the solid metals' calculated surface energies exceed their liquids' measured surface tensions), and were 0.76 J/m² too high on average, most of all on nitrides, SiC and diamond, and their differences were worse than predicting none (1.04 against 0.54 J/m²). The dipole is unchecked. Where two metals' barriers were calculated to differ by 0.65 eV or more, the measured difference was typically a third of that, so a ranking of metals is the calculation's, and may not hold in real contacts. The 25 electron barriers that were calculated at 0.6 eV or less, with 1.5 eV or more for holes, were 0.5 eV too low on average. About a fifth of the library was added after this comparison: most of its magnets, ordered alloys and semimetals, every crystal of over 24 atoms, and those with Pr, Nd or a noble gas. Eleven electron barriers with those metals, seven of them Cr's, were then 0.77 eV off, or 0.43 without Cr on BN, which was 2.2 eV too low. Three more were stopped unfinished.", "properties": {"electron barrier": {"bar": "missed, with an error in a change of substrate of 0.63 eV, against a bar of 0.40 and 1.31 for predicting no change", "least_change_taken_as_resolved": "0.65 eV"}, "hole barrier": {"bar": "missed, with an error in a change of substrate of 0.80 eV, against a bar of 0.40 and 1.71 for predicting no change", "least_change_taken_as_resolved": "0.8 eV"}}, "failed": {"a barrier's change between two metals on one substrate": "an error of 0.44 eV, against a bar of 0.40 and 0.38 for predicting no change", "work of separation": "an error in a change of 1.04 J/m², against a bar of 0.45 and 0.54 for predicting no change"}}, "known_limit": "Against measurements of liquid metals on crystals with a gap, this method's works of separation did worse than predicting no change. They are those of ideal, clean faces, and can be many times the measured ones, above all on diamond, SiC and nitrides. Where our DFT code holds a lanthanide's 4f shell in the core, it uses pslibrary's PAW files with an added f projector. That projector was set by agreement with VASP, so a repeat in VASP isn't wholly independent.", "warnings": ["The 4f electrons of Dy are held in the core, as for a trivalent atom, by pslibrary's PAW files with an added f projector that was set by agreement with VASP.", "Nothing tests how far the two crystals would react in time, or whether this interface could be grown. Other faces, endings or oxygen contents can give very different values."], "caution": "Some of these results are doubtful; see the notes after them.", "substrate": {"formula": "AlN", "space_group": "P6_3mc", "lattice_lengths_A": [3.102, 3.102, 4.972], "face": "(10-10)", "cells_in_the_ending": 1, "outer_planes_before_relaxing": "AlN, AlN at 0.9 Å, AlN at 2.7 Å", "on_the_relaxed_bare_face": "each element's outermost atom lies at a depth of 0.0 Å for N and 0.2 Å for Al", "hse06_gap_eV": 5.64, "r2scan_rvv10_gap_without_spin_orbit_coupling_eV": 4.88, "spin_orbit_coupling_included": false, "bare_ionisation_energy_eV": 6.85, "bare_electron_affinity_eV": 1.21}, "film": {"formula": "DyH2", "space_group": "Fm-3m", "lattice_lengths_A": [5.168, 5.168, 5.168], "face": "(111)", "cells_in_the_ending": 1, "outer_planes_before_relaxing": "H, Dy at 0.7 Å, H at 1.5 Å, H at 3.0 Å", "on_the_relaxed_bare_face": "each element's outermost atom lies at a depth of 0.0 Å for H and 0.9 Å for Dy", "note": "The lattice lengths are the unstrained crystal's, and the bare levels the strained film's.", "bare_work_function_eV": 2.97}, "fit": "8 cells of DyH₂(111) on 6 of AlN(10-10), with [1-21] along [1-210], in 92.5 Å² and 264 atoms; the film is strained by +2.0% and −2.0% in the plane and +0.1% along its normal", "values": {"electron_barrier_eV": 1.73, "hole_barrier_eV": 3.91, "work_of_separation_J_per_m2": 1.67, "shortest_distance_across_A": 1.66, "interface_dipole_eV": 0.03}, "standard_errors": {}, "definitions": {"electron_barrier_eV": "The substrate's conduction edge less the Fermi level.", "hole_barrier_eV": "The Fermi level less the substrate's valence edge.", "work_of_separation_J_per_m2": "The energy to part the interface into two relaxed slabs, with the film still strained.", "shortest_distance_across_A": "The shortest distance between an atom of the substrate and one of the film.", "interface_dipole_eV": "How far joining raises the film's levels against the substrate's, from where a common vacuum level puts them."}, "search": ["the learned potential PET-MAD, with D3's dispersion, relaxed 32 placings, and has a work of separation of 1.95 J/m² for this one", "AlN ends, before relaxing and in one cell of its face, in AlN, AlN at 0.9 Å, AlN at 2.7 Å", "DyH₂ ends, before relaxing and in one cell of its face, in H, Dy at 0.7 Å, H at 1.5 Å, H at 3.0 Å", "the potential has no spin, and was given Y in place of Dy"], "other_endings": [], "bonding": "shortest distance across 1.66 Å (H–Al, the film's atom first); contacts within 1.17 times their covalent radii and 0.7 Å of both atoms' shortest: H–Al 5.4 per nm² at 1.66–1.76 Å, Dy–N 8.6 per nm² at 2.63–3.03 Å, Dy–Al 8.6 per nm² at 3.03–3.54 Å", "structure": {"cell_A": [[6.203, 0.0, 0.0], [0.0, 14.915, 0.0], [0.0, 0.0, 43.2]], "symbols": "Al N Al N Al N Al N Al N Al N Al N Al N Al N Al N Al N Al N Al N Al N Al N Al N Al N Al N Al N Al N Al N Al N Al N Al N Al N Al N Al N Al N Al N Al N Al N Al N Al N Al N Al N Al N Al N Al N Al N Al N Al N Al N Al N Al N Al N Al N Al N Al N Al N Al N Al N Al N Al N Al N Al N Al N Al N Al N Al N Al N Al N Al N Al N Al N Al N Al N Al N Al N Al N Al N Al N Al N Al N Al N Al N Al N Al N Al N Al N Al N Al N Al N Al N Al N H Dy H H Dy H H Dy H H Dy H H Dy H H Dy H H Dy H H Dy H H Dy H H Dy H H Dy H H Dy H H Dy H H Dy H H Dy H H Dy H H Dy H H Dy H H Dy H H Dy H H Dy H H Dy H H Dy H H Dy H H Dy H H Dy H H Dy H H Dy H H Dy H H Dy H H Dy H H Dy H", "substrate_atoms": 168, "positions_from_the_learned_potential_A": [[3.1, 4.84, 7.2], [3.1, 3.09, 7.0], [1.55, 2.5, 7.77], [1.55, 0.6, 7.83], [1.55, 4.95, 9.68], [1.55, 3.06, 9.64], [6.2, 2.49, 10.52], [6.2, 0.59, 10.53], [3.1, 4.96, 12.32], [3.1, 3.07, 12.32], [1.55, 2.48, 13.22], [1.55, 0.58, 13.22], [1.55, 4.96, 15.01], [1.55, 3.07, 15.01], [0.0, 2.48, 15.9], [0.0, 0.58, 15.9], [3.1, 4.96, 17.69], [3.1, 3.07, 17.69], [1.55, 2.48, 18.59], [1.55, 0.58, 18.59], [1.55, 4.97, 20.37], [1.54, 3.08, 20.38], [6.2, 2.45, 21.21], [0.0, 0.57, 21.3], [3.11, 5.01, 23.09], [3.1, 3.11, 23.05], [1.55, 2.45, 23.78], [1.58, 0.62, 24.05], [3.1, 9.81, 7.2], [3.1, 8.06, 7.0], [1.55, 7.48, 7.77], [1.55, 5.58, 7.83], [1.55, 9.92, 9.68], [1.55, 8.04, 9.64], [6.2, 7.46, 10.52], [6.2, 5.56, 10.53], [3.1, 9.94, 12.32], [3.1, 8.04, 12.32], [1.55, 7.45, 13.22], [1.55, 5.55, 13.22], [1.55, 9.94, 15.01], [1.55, 8.04, 15.01], [0.0, 7.45, 15.9], [0.0, 5.55, 15.9], [3.1, 9.94, 17.69], [3.1, 8.04, 17.69], [1.55, 7.45, 18.59], [1.55, 5.55, 18.59], [1.56, 9.93, 20.37], [1.56, 8.04, 20.39], [6.2, 7.43, 21.23], [6.2, 5.54, 21.3], [3.12, 9.9, 23.14], [3.13, 8.01, 23.12], [1.53, 7.38, 23.8], [1.53, 5.54, 24.03], [3.1, 14.78, 7.2], [3.1, 13.03, 7.0], [1.55, 12.45, 7.77], [1.55, 10.55, 7.83], [1.55, 14.89, 9.68], [1.55, 13.01, 9.64], [6.2, 12.43, 10.52], [6.2, 10.53, 10.53], [3.1, 14.91, 12.32], [3.1, 13.01, 12.32], [1.55, 12.42, 13.22], [1.55, 10.52, 13.22], [1.55, 14.91, 15.01], [1.55, 13.01, 15.01], [0.0, 12.42, 15.9], [0.0, 10.52, 15.9], [3.1, 14.91, 17.69], [3.1, 13.01, 17.69], [1.55, 12.42, 18.59], [1.55, 10.52, 18.59], [1.55, 14.91, 20.36], [1.55, 13.01, 20.38], [0.0, 12.43, 21.22], [0.0, 10.54, 21.28], [3.08, 14.91, 23.03], [3.09, 13.01, 22.99], [1.56, 12.32, 23.77], [1.55, 10.48, 24.05], [6.2, 4.84, 7.2], [6.2, 3.09, 7.0], [4.65, 2.5, 7.77], [4.65, 0.6, 7.83], [4.65, 4.95, 9.68], [4.65, 3.06, 9.64], [3.1, 2.49, 10.52], [3.1, 0.59, 10.53], [6.2, 4.96, 12.32], [6.2, 3.07, 12.32], [4.65, 2.48, 13.22], [4.65, 0.58, 13.22], [4.65, 4.96, 15.01], [4.65, 3.07, 15.01], [3.1, 2.48, 15.9], [3.1, 0.58, 15.9], [6.2, 4.96, 17.69], [6.2, 3.07, 17.69], [4.65, 2.48, 18.59], [4.65, 0.58, 18.59], [4.65, 4.97, 20.37], [4.65, 3.07, 20.38], [3.1, 2.48, 21.22], [3.09, 0.6, 21.27], [6.19, 4.93, 23.08], [6.17, 3.04, 23.02], [4.62, 2.37, 23.78], [4.62, 0.53, 23.99], [6.2, 9.81, 7.2], [6.2, 8.06, 7.0], [4.65, 7.48, 7.77], [4.65, 5.58, 7.83], [4.65, 9.92, 9.68], [4.65, 8.04, 9.64], [3.1, 7.46, 10.52], [3.1, 5.56, 10.53], [6.2, 9.94, 12.32], [6.2, 8.04, 12.32], [4.65, 7.45, 13.22], [4.65, 5.55, 13.22], [4.65, 9.94, 15.01], [4.65, 8.04, 15.01], [3.1, 7.45, 15.9], [3.1, 5.55, 15.9], [6.2, 9.94, 17.69], [6.2, 8.04, 17.69], [4.65, 7.45, 18.59], [4.65, 5.55, 18.59], [4.65, 9.93, 20.37], [4.65, 8.04, 20.39], [3.12, 7.45, 21.26], [3.1, 5.56, 21.3], [6.2, 9.95, 23.05], [0.0, 8.06, 23.02], [4.72, 7.39, 23.98], [4.67, 5.47, 24.06], [6.2, 14.78, 7.2], [6.2, 13.03, 7.0], [4.65, 12.45, 7.77], [4.65, 10.55, 7.83], [4.65, 14.89, 9.68], [4.65, 13.01, 9.64], [3.1, 12.43, 10.52], [3.1, 10.53, 10.53], [6.2, 14.91, 12.32], [6.2, 13.01, 12.32], [4.65, 12.42, 13.22], [4.65, 10.52, 13.22], [4.65, 14.91, 15.01], [4.65, 13.01, 15.01], [3.1, 12.42, 15.9], [3.1, 10.52, 15.9], [6.2, 14.91, 17.69], [6.2, 13.01, 17.69], [4.65, 12.42, 18.59], [4.65, 10.52, 18.59], [4.65, 14.91, 20.37], [4.65, 13.01, 20.38], [3.11, 12.39, 21.21], [3.11, 10.5, 21.32], [0.01, 0.02, 23.12], [0.02, 13.03, 23.08], [4.65, 12.4, 23.79], [4.67, 10.56, 24.05], [5.39, 3.95, 36.2], [3.31, 3.95, 35.27], [4.32, 5.81, 34.59], [3.3, 3.95, 33.08], [4.31, 5.81, 32.3], [5.32, 3.95, 31.55], [4.28, 5.81, 30.03], [5.31, 3.95, 29.28], [3.22, 4.0, 28.43], [5.36, 3.89, 26.97], [3.21, 4.13, 26.18], [4.21, 5.85, 26.9], [5.39, 7.68, 36.2], [3.31, 7.68, 35.27], [4.32, 9.54, 34.59], [3.3, 7.68, 33.08], [4.31, 9.54, 32.3], [5.32, 7.68, 31.55], [4.27, 9.55, 30.04], [5.34, 7.68, 29.36], [3.24, 7.69, 28.7], [5.43, 7.71, 27.15], [3.23, 7.72, 26.58], [4.2, 9.56, 26.84], [2.29, 5.82, 36.2], [0.21, 5.81, 35.27], [1.22, 7.68, 34.59], [0.19, 5.82, 33.08], [1.21, 7.68, 32.3], [2.21, 5.81, 31.55], [1.21, 7.68, 30.06], [2.17, 5.8, 29.31], [0.08, 5.82, 28.48], [2.04, 5.87, 27.03], [0.01, 5.85, 26.15], [1.3, 7.79, 25.49], [5.39, 11.41, 36.2], [3.31, 11.41, 35.27], [4.32, 13.27, 34.59], [3.3, 11.41, 33.08], [4.31, 13.27, 32.3], [5.32, 11.41, 31.55], [4.3, 13.26, 30.06], [5.3, 11.39, 29.3], [3.21, 11.36, 28.5], [5.29, 11.47, 27.02], [3.16, 11.3, 26.26], [4.39, 13.03, 25.44], [2.29, 9.55, 36.2], [0.21, 9.54, 35.27], [1.22, 11.41, 34.59], [0.19, 9.54, 33.08], [1.21, 11.41, 32.3], [2.21, 9.54, 31.55], [1.18, 11.42, 30.05], [2.15, 9.56, 29.32], [0.06, 9.55, 28.47], [2.01, 9.54, 27.04], [6.18, 9.56, 26.09], [1.85, 12.92, 25.31], [5.39, 0.22, 36.2], [3.31, 0.22, 35.27], [4.32, 2.08, 34.59], [3.3, 0.22, 33.08], [4.31, 2.08, 32.3], [5.32, 0.22, 31.55], [4.3, 2.11, 30.04], [5.26, 0.23, 29.34], [3.2, 0.23, 28.45], [5.17, 0.18, 27.06], [3.19, 0.21, 26.12], [4.45, 2.54, 25.49], [2.29, 13.27, 36.2], [0.21, 13.27, 35.27], [1.22, 0.22, 34.59], [0.19, 13.27, 33.08], [1.21, 0.22, 32.3], [2.21, 13.27, 31.55], [1.2, 0.24, 30.04], [2.23, 13.26, 29.33], [0.12, 13.3, 28.65], [2.32, 13.21, 27.15], [0.15, 13.32, 26.53], [1.21, 0.19, 26.89], [2.29, 2.09, 36.2], [0.21, 2.08, 35.27], [1.22, 3.95, 34.59], [0.19, 2.09, 33.08], [1.21, 3.95, 32.3], [2.21, 2.09, 31.55], [1.19, 3.94, 30.03], [2.24, 2.1, 29.28], [0.13, 2.06, 28.56], [2.32, 2.15, 26.98], [0.15, 1.95, 26.42], [1.34, 3.28, 25.29]], "relaxed_positions_A": [[3.1, 4.84, 7.2], [3.1, 3.09, 7.0], [1.55, 2.5, 7.77], [1.55, 0.6, 7.83], [1.55, 4.95, 9.68], [1.55, 3.06, 9.64], [6.2, 2.49, 10.52], [6.2, 0.59, 10.53], [3.1, 4.96, 12.32], [3.1, 3.07, 12.32], [1.55, 2.48, 13.22], [1.55, 0.58, 13.22], [1.55, 4.96, 15.01], [1.55, 3.07, 15.01], [0.0, 2.48, 15.9], [0.0, 0.58, 15.9], [3.1, 4.96, 17.69], [3.1, 3.07, 17.69], [1.55, 2.48, 18.59], [1.55, 0.58, 18.59], [1.56, 4.97, 20.39], [1.55, 3.07, 20.38], [6.2, 2.46, 21.24], [0.01, 0.57, 21.29], [3.12, 5.02, 23.14], [3.1, 3.11, 23.05], [1.56, 2.44, 23.82], [1.63, 0.61, 23.95], [3.1, 9.81, 7.2], [3.1, 8.06, 7.0], [1.55, 7.48, 7.77], [1.55, 5.58, 7.83], [1.55, 9.92, 9.68], [1.55, 8.04, 9.64], [6.2, 7.46, 10.52], [6.2, 5.56, 10.53], [3.1, 9.94, 12.32], [3.1, 8.04, 12.32], [1.55, 7.45, 13.22], [1.55, 5.55, 13.22], [1.55, 9.94, 15.01], [1.55, 8.04, 15.01], [0.0, 7.45, 15.9], [0.0, 5.55, 15.9], [3.1, 9.94, 17.69], [3.1, 8.04, 17.69], [1.55, 7.45, 18.59], [1.55, 5.55, 18.59], [1.57, 9.93, 20.39], [1.56, 8.03, 20.38], [6.21, 7.44, 21.26], [6.21, 5.54, 21.29], [3.14, 9.92, 23.18], [3.12, 8.02, 23.12], [1.53, 7.39, 23.84], [1.53, 5.55, 24.04], [3.1, 14.78, 7.2], [3.1, 13.03, 7.0], [1.55, 12.45, 7.77], [1.55, 10.55, 7.83], [1.55, 14.89, 9.68], [1.55, 13.01, 9.64], [6.2, 12.43, 10.52], [6.2, 10.53, 10.53], [3.1, 14.91, 12.32], [3.1, 13.01, 12.32], [1.55, 12.42, 13.22], [1.55, 10.52, 13.22], [1.55, 14.91, 15.01], [1.55, 13.01, 15.01], [0.0, 12.42, 15.9], [0.0, 10.52, 15.9], [3.1, 14.91, 17.69], [3.1, 13.01, 17.69], [1.55, 12.42, 18.59], [1.55, 10.52, 18.59], [1.56, 14.91, 20.38], [1.56, 13.01, 20.38], [0.01, 12.43, 21.25], [0.02, 10.54, 21.27], [3.12, 14.9, 23.04], [3.11, 13.0, 23.02], [1.56, 12.34, 23.82], [1.55, 10.5, 24.05], [6.2, 4.84, 7.2], [6.2, 3.09, 7.0], [4.65, 2.5, 7.77], [4.65, 0.6, 7.83], [4.65, 4.95, 9.68], [4.65, 3.06, 9.64], [3.1, 2.49, 10.52], [3.1, 0.59, 10.53], [6.2, 4.96, 12.32], [6.2, 3.07, 12.32], [4.65, 2.48, 13.22], [4.65, 0.58, 13.22], [4.65, 4.96, 15.01], [4.65, 3.07, 15.01], [3.1, 2.48, 15.9], [3.1, 0.58, 15.9], [6.2, 4.96, 17.69], [6.2, 3.07, 17.69], [4.65, 2.48, 18.59], [4.65, 0.58, 18.59], [4.66, 4.97, 20.39], [4.66, 3.07, 20.37], [3.1, 2.49, 21.25], [3.12, 0.59, 21.25], [6.21, 4.93, 23.1], [6.19, 3.03, 23.04], [4.62, 2.4, 23.83], [4.64, 0.55, 24.0], [6.2, 9.81, 7.2], [6.2, 8.06, 7.0], [4.65, 7.48, 7.77], [4.65, 5.58, 7.83], [4.65, 9.92, 9.68], [4.65, 8.04, 9.64], [3.1, 7.46, 10.52], [3.1, 5.56, 10.53], [6.2, 9.94, 12.32], [6.2, 8.04, 12.32], [4.65, 7.45, 13.22], [4.65, 5.55, 13.22], [4.65, 9.94, 15.01], [4.65, 8.04, 15.01], [3.1, 7.45, 15.9], [3.1, 5.55, 15.9], [6.2, 9.94, 17.69], [6.2, 8.04, 17.69], [4.65, 7.45, 18.59], [4.65, 5.55, 18.59], [4.66, 9.94, 20.39], [4.66, 8.04, 20.38], [3.12, 7.45, 21.29], [3.11, 5.56, 21.3], [6.23, 9.96, 23.06], [0.01, 8.06, 23.03], [4.7, 7.4, 24.02], [4.7, 5.49, 24.03], [6.2, 14.78, 7.2], [6.2, 13.03, 7.0], [4.65, 12.45, 7.77], [4.65, 10.55, 7.83], [4.65, 14.89, 9.68], [4.65, 13.01, 9.64], [3.1, 12.43, 10.52], [3.1, 10.53, 10.53], [6.2, 14.91, 12.32], [6.2, 13.01, 12.32], [4.65, 12.42, 13.22], [4.65, 10.52, 13.22], [4.65, 14.91, 15.01], [4.65, 13.01, 15.01], [3.1, 12.42, 15.9], [3.1, 10.52, 15.9], [6.2, 14.91, 17.69], [6.2, 13.01, 17.69], [4.65, 12.42, 18.59], [4.65, 10.52, 18.59], [4.67, 14.91, 20.38], [4.66, 13.01, 20.37], [3.11, 12.39, 21.24], [3.11, 10.5, 21.32], [0.03, 0.03, 23.15], [0.02, 13.04, 23.07], [4.67, 12.39, 23.84], [4.71, 10.56, 23.99], [5.33, 4.0, 36.24], [3.25, 3.99, 35.31], [4.26, 5.86, 34.63], [3.23, 3.99, 33.12], [4.24, 5.86, 32.34], [5.25, 3.99, 31.59], [4.22, 5.86, 30.09], [5.26, 4.0, 29.36], [3.16, 4.05, 28.55], [5.24, 3.99, 27.02], [3.11, 4.11, 26.38], [4.15, 5.88, 26.78], [5.33, 7.73, 36.24], [3.25, 7.72, 35.31], [4.26, 9.59, 34.63], [3.23, 7.72, 33.12], [4.24, 9.59, 32.34], [5.25, 7.72, 31.59], [4.21, 9.57, 30.11], [5.31, 7.76, 29.4], [3.18, 7.69, 28.79], [5.35, 7.76, 27.19], [3.19, 7.77, 26.71], [4.04, 9.53, 26.17], [2.23, 5.86, 36.24], [0.15, 5.86, 35.31], [1.15, 7.72, 34.63], [0.13, 5.86, 33.12], [1.14, 7.72, 32.34], [2.15, 5.86, 31.59], [1.17, 7.72, 30.11], [2.07, 5.82, 29.38], [0.0, 5.87, 28.52], [1.97, 5.88, 27.1], [-0.05, 5.87, 26.18], [1.29, 7.83, 25.51], [5.33, 11.45, 36.24], [3.25, 11.45, 35.31], [4.26, 13.31, 34.63], [3.23, 11.45, 33.12], [4.24, 13.31, 32.34], [5.25, 11.45, 31.59], [4.25, 13.29, 30.13], [5.24, 11.41, 29.34], [3.14, 11.44, 28.59], [5.19, 11.42, 27.04], [3.09, 11.36, 26.41], [4.37, 13.02, 25.46], [2.23, 9.59, 36.24], [0.15, 9.59, 35.31], [1.15, 11.45, 34.63], [0.13, 9.59, 33.12], [1.14, 11.45, 32.34], [2.15, 9.59, 31.59], [1.12, 11.48, 30.12], [2.08, 9.63, 29.37], [0.02, 9.58, 28.5], [1.97, 9.6, 27.1], [6.1, 9.59, 26.11], [1.74, 12.9, 25.37], [5.33, 0.27, 36.24], [3.25, 0.26, 35.31], [4.26, 2.13, 34.63], [3.23, 0.27, 33.12], [4.24, 2.13, 32.34], [5.25, 0.26, 31.59], [4.25, 2.16, 30.13], [5.19, 0.27, 29.4], [3.12, 0.27, 28.53], [5.1, 0.23, 27.16], [3.09, 0.26, 26.16], [4.38, 2.59, 25.52], [2.23, 13.32, 36.24], [0.15, 13.31, 35.31], [1.15, 0.26, 34.63], [0.13, 13.32, 33.12], [1.14, 0.26, 32.34], [2.15, 13.32, 31.59], [1.13, 0.27, 30.1], [2.18, 13.32, 29.38], [0.04, 13.33, 28.75], [2.19, 13.35, 27.21], [0.06, 13.37, 26.66], [1.05, 0.22, 26.4], [2.23, 2.13, 36.24], [0.15, 2.13, 35.31], [1.15, 3.99, 34.63], [0.13, 2.13, 33.12], [1.14, 3.99, 32.34], [2.15, 2.13, 31.59], [1.13, 3.97, 30.12], [2.18, 2.14, 29.35], [0.06, 2.11, 28.69], [2.2, 2.11, 27.09], [0.04, 2.04, 26.59], [1.36, 3.2, 25.34]], "largest_force_eV_per_A": 0.064}, "notes_on_the_results": {"warnings": ["The joined cell has rearranged, moving an atom of H in DyH₂ by 1.6 Å, and another search could end elsewhere."]}, "run_times": ["structure search with the learned potential PET-MAD and D3 (264 atoms): 476 s on 16 vCPUs (Intel Xeon).", "r²SCAN+rVV10 potentials and edges of a bulk crystal in our DFT code (4 atoms): 4 s on 16 vCPUs (AMD EPYC).", "HSE06 band edges of a bulk crystal in our DFT code (4 atoms): 8 s on 16 vCPUs (Intel Xeon).", "r²SCAN+rVV10 relaxation of a slab in our DFT code, 3 runs (96 to 264 atoms): 84 to 757 s each on 16 vCPUs (AMD EPYC).", "r²SCAN+rVV10 single point of a slab in our DFT code, 3 runs (96 to 264 atoms): 142 to 321 s each on 16 vCPUs (AMD EPYC, Intel Xeon)."]}